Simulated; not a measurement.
{"formula": "La4Pt2Ag5", "space_group": "P2/m", "property": "pair of antisites", "of": {"defect": "two of Ag, La and Pt on each other's sites", "charge": 0}, "method": {"name": "r²SCAN supercell, relaxed in a fixed cell", "program": "dft", "known_error": "It wasn't checked against measurement; in our tests larger cells changed it by up to 0.52 eV, and may change it by more where the two atoms aren't neighbours or leave their sites."}, "notes": ["An element's sites are numbered in the order in which the structure lists them.", "The values leave out spin–orbit coupling."], "values": {"energy_to_exchange_two_nearby_atoms_eV": null}, "structure": {"cell": {"a": 7.496, "b": 3.953, "c": 9.353, "beta": 94.88}, "sites": [["La", "2m", 0.2627, 0, 0.5648], ["La", "2m", 0.3069, 0, 0.1389], ["Pt", "2n", 0.4278, 0.5, 0.3526], ["Ag", "1b", 0, 0.5, 0], ["Ag", "2n", 0.0395, 0.5, 0.3126], ["Ag", "2n", 0.3154, 0.5, 0.8559]], "relaxed_in": "r²SCAN", "starting_structure": "a guess, made by putting other elements into a known structure and scaling its cell"}, "ground_state": {"method": "r²SCAN", "program": "dft", "energy_above_hull_meV_per_atom": 73, "magnetic_order": "none"}, "notes_on_the_results": {"notes": ["Its energy isn't settled. Of the 33 atoms over 5.2 Å away, it moves 6 by more than the 0.5 Å that is allowed. The largest such move is Ag's 0.70 Å, so the supercell may be too small for it, or the crystal unstable. A pair that lies 0.87 eV above the cheapest fails a check. Of the 32 atoms over 5.1 Å away, it moves 1 by more than the 0.5 Å that is allowed. The largest such move is Pt's 0.78 Å, so the supercell may be too small for it, or the crystal unstable. In a supercell of 66 atoms that repeats every 11.5 Å, the calculation gave 0.43 eV for the exchange of Ag2–Pt (2.90 Å). The swap is set against the supercell relaxed without it, which lies 0.17 eV under the undistorted crystal. A lone swap's energy in this crystal may be very different, so nothing here counts as a value. A learned potential (PET-OMat) gave DFT its first guess. La2–Pt (2.90 Å), La1–Pt (3.10 Å), La1–Pt (3.13 Å) and Ag1–La2 (3.22 Å) don't count, since on relaxing one of the two atoms goes back to its own site."]}, "run_times": {"this_property": ["The learned potential PET-OMat, relaxations of a supercell with an antisite pair, 2 runs (66 atoms): 76 s (15 defect positions) and 1.7 min (7 defect positions) on 16 vCPUs (AMD EPYC).", "r²SCAN relaxation in a fixed cell, 14 runs (66 atoms, 12 k-points): from 3.0 min (4 steps) to 28 min (21 steps) on 16 vCPUs (Intel Xeon), summing to 2.0 h.", "r²SCAN single point, 30 runs: from 39 s (11 atoms, 540 k-points) to 16 min (66 atoms, 12 k-points, spin-polarised) on 16 vCPUs, summing to 3.1 h.", "r²SCAN single point (11 atoms, 72 k-points): 21 s on 4 vCPUs (Intel Xeon).", "Together these used 82 vCPU-hours.", "Its runs, timed or not, include those on the perfect crystal."]}}